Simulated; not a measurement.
{"material": "Cmcm La₃TaO₇(001) on F-43m ZrCoBi(110)", "family": "junctions of semiconductors and insulators", "design": {"substrate": "ZrCoBi", "film": "La3TaO7", "fit": 1}, "method": "One abrupt interface between two stoichiometric slabs in vacuum, at 0 K, with the film strained to the substrate. Indices are on the axes of each space group's standard setting. Each crystal was relaxed beforehand in r²SCAN+rVV10 in VASP. The learned potential PET-MAD ranked its faces and endings, and with D3 chose the arrangement, and but for magnetic metals and some other magnets set the film's thinning and inner displacements and each slab's far face, which DFT holds as they are. r²SCAN+rVV10 in our DFT code (PAW, 480 eV, dipole correction) relaxed up to 6 Å on each side of the interface, and the same atoms of each slab alone, for up to three pairs of endings. The values are those of the pair with the highest work of separation less the cost of its two cuts, which is the potential's less what the bare slabs gain in DFT. Band edges are those of the unstrained bulk crystals in HSE06, plus any spin–orbit shift from r²SCAN in VASP, lined up by the atoms' potentials in each slab's middle, and followed to the interface along any field there.", "check_against_measurements": {"summary": "The valence offsets were compared with published measurements on 103 pairs, whatever face was measured, and the conduction offsets on 40, many of them derived from measured gaps. They were 0.91 and 0.93 eV off (root mean square). Half of the valence offsets were within 0.38 eV, but 19 missed by over 1 eV, and the worst by 3.9 eV. Sorted afterwards, those with a face that is said to be made neutral by a partly filled plane, or with a warning of a field, did no better than predicting no change, and those with a gap of over 6 eV were about 1.2 eV off. The work and the dipole are unchecked. About a fifth of the library was added after this comparison: most of its magnets, ordered alloys and semimetals, every crystal of over 24 atoms, and those with Pr, Nd or a noble gas.", "properties": {"valence offset": {"bar": "missed, with a mean error in a change of 0.92 eV, against a bar of 0.35 and 1.76 for predicting no change", "least_change_taken_as_resolved": "0.95 eV"}, "conduction offset": {"bar": "missed, with a mean error in a change of 0.70 eV, against a bar of 0.35 and 1.42 for predicting no change", "least_change_taken_as_resolved": "0.95 eV"}}}, "known_limit": "Our DFT code often warns that a k-mesh, which is shifted off Γ, lacks the crystal's symmetry. For 107 bulk crystals with that warning, the HSE06 gaps were within 0.1 eV of VASP's. Its effect on the slabs is untested.", "warnings": ["Nothing tests how far the two crystals would react in time, or whether this interface could be grown. Other faces, endings or oxygen contents can give very different values."], "caution": "Some of these results are doubtful; see the notes after them.", "substrate": {"formula": "ZrCoBi", "space_group": "F-43m", "lattice_lengths_A": [6.167, 6.167, 6.167], "face": "(110)", "cells_in_the_ending": 1, "outer_planes_before_relaxing": "ZrCoBi, ZrCoBi at 2.2 Å", "on_the_relaxed_bare_face": "each element's outermost atom lies at a depth of 0.0 Å for Bi, 0.4 Å for Zr and 0.5 Å for Co", "hse06_gap_eV": 1.3, "r2scan_rvv10_gap_without_spin_orbit_coupling_eV": 1.14, "spin_orbit_coupling_included": true, "bare_ionisation_energy_eV": 4.5, "bare_electron_affinity_eV": 3.21}, "film": {"formula": "La3TaO7", "space_group": "Cmcm", "lattice_lengths_A": [11.17, 7.529, 7.749], "face": "(001)", "cells_in_the_ending": 1, "outer_planes_before_relaxing": "LaTaO₂, O₂ at 0.5 Å, La₂O₃ at 2.2 Å", "on_the_relaxed_bare_face": "each element's outermost atom lies at a depth of 0.0 Å for O, 1.2 Å for La and 1.3 Å for Ta", "note": "The lattice lengths are the unstrained crystal's, and the bare levels the strained film's.", "hse06_gap_eV": 4.93, "r2scan_rvv10_gap_without_spin_orbit_coupling_eV": 3.94, "spin_orbit_coupling_included": true, "bare_ionisation_energy_eV": 6.85, "bare_electron_affinity_eV": 1.92}, "fit": "2 cells of La₃TaO₇(001) on 3 of ZrCoBi(110), with [010] along [1-1-2], in 80.7 Å² and 209 atoms; the film is strained by +0.3% and −4.4% in the plane and +2.1% along its normal", "values": {"valence_offset_eV": -2.84, "conduction_offset_eV": 0.8, "work_of_separation_J_per_m2": 1.67, "shortest_distance_across_A": 1.98, "interface_dipole_eV": -0.49, "alignment": "straddling (type I), with the lower conduction edge in ZrCoBi and the higher valence edge in ZrCoBi"}, "standard_errors": {}, "definitions": {"valence_offset_eV": "The film's valence edge less the substrate's.", "conduction_offset_eV": "The film's conduction edge less the substrate's.", "work_of_separation_J_per_m2": "The energy to part the interface into two relaxed slabs, with the film still strained.", "shortest_distance_across_A": "The shortest distance between an atom of the substrate and one of the film.", "interface_dipole_eV": "How far joining raises the film's levels against the substrate's, from where a common vacuum level puts them."}, "search": ["the learned potential PET-MAD, with D3's dispersion, relaxed 64 placings of 2 pairs of endings, and has a work of separation of 1.78 J/m² for this one", "ZrCoBi ends, before relaxing and in one cell of its face, in ZrCoBi, ZrCoBi at 2.2 Å", "La₃TaO₇ ends, before relaxing and in one cell of its face, in LaTaO₂, O₂ at 0.5 Å, La₂O₃ at 2.2 Å"], "other_endings": ["in the same DFT with La₃TaO₇ ending in La₂O₃, LaTaO₂ at 1.8 Å, O₂ at 2.2 Å, which ranks 0.58 J/m² behind: valence offset −3.21 eV, conduction offset +0.43 eV, dipole −2.74 eV and work of separation 1.14 J/m², with a bare ionisation energy of 4.97 eV for La₃TaO₇ and O–Zr nearest across (its joined cell's furthest atom, of Zr, moved 1.24 Å; less sure, for a field in a slab, states deep in a bare slab's gap and a rearranged joined cell)"], "bonding": "shortest distance across 1.98 Å (O–Co, the film's atom first); contacts within 1.17 times their covalent radii and 0.7 Å of both atoms' shortest: O–Co 2.5 per nm² at 1.98–2.05 Å, O–Zr 7.4 per nm² at 2.10–2.29 Å, Ta–Co 2.5 per nm² at 2.38–2.61 Å, La–Bi 3.7 per nm² at 3.18–3.82 Å, Ta–Bi 1.2 per nm² at 3.21 Å", "structure": {"cell_A": [[4.361, 6.167, 0.0], [-8.722, 6.167, 0.0], [0.0, 0.0, 56.0]], "symbols": "Zr Co Bi Zr Co Bi Zr Co Bi Zr Co Bi Zr Co Bi Zr Co Bi Zr Co Bi Zr Co Bi Zr Co Bi Zr Co Bi Zr Co Bi Zr Co Bi Zr Co Bi Zr Co Bi Zr Co Bi Zr Co Bi Zr Co Bi Zr Co Bi Zr Co Bi Zr Co Bi Zr Co Bi Zr Co Bi Zr Co Bi Zr Co Bi Zr Co Bi Zr Co Bi Zr Co Bi Zr Co Bi Zr Co Bi Zr Co Bi Zr Co Bi Zr Co Bi Zr Co Bi La La O O O O O La Ta O O La La O O O O O La Ta O O La La O O O O O La Ta O O La La O O O O O La Ta O O La La O O O O O La Ta O O La La O O O O O La Ta O O La La O O O O O La Ta O O La La O O O O O La Ta O O La La O O O O O La Ta O O La La O O O O O La Ta O O", "substrate_atoms": 99, "positions_from_the_learned_potential_A": [[-4.36, 6.14, 7.31], [-2.18, 10.78, 7.37], [-4.36, 9.21, 6.93], [-2.18, 9.27, 9.26], [-4.36, 7.67, 9.31], [-6.54, 6.2, 9.41], [-4.36, 6.15, 11.54], [-2.18, 10.79, 11.54], [-4.36, 9.24, 11.49], [-2.18, 9.25, 13.69], [-4.36, 7.71, 13.69], [-2.18, 6.17, 13.69], [-4.36, 12.33, 15.87], [-6.54, 4.63, 15.87], [-4.36, 9.25, 15.87], [-2.18, 9.25, 18.05], [-4.36, 7.71, 18.05], [-2.18, 6.17, 18.05], [-4.36, 6.17, 20.23], [-2.18, 10.79, 20.23], [-4.36, 9.25, 20.23], [-2.18, 9.25, 22.41], [-4.36, 7.71, 22.41], [-2.18, 6.17, 22.41], [-4.39, 6.16, 24.57], [-2.19, 10.79, 24.57], [-4.37, 9.26, 24.57], [-2.17, 9.23, 26.73], [-4.37, 7.69, 26.7], [-2.15, 6.18, 26.59], [-4.21, 6.12, 28.85], [-2.16, 10.76, 28.96], [-4.48, 9.27, 28.83], [-4.36, 12.3, 7.31], [2.18, 4.61, 7.37], [-0.0, 3.04, 6.93], [2.18, 3.11, 9.26], [-0.0, 1.5, 9.31], [2.18, 6.2, 9.41], [-4.36, 12.32, 11.54], [2.18, 4.62, 11.54], [-0.0, 3.07, 11.49], [-6.54, 9.25, 13.69], [0.0, 1.54, 13.69], [-6.54, 6.17, 13.69], [-0.0, 6.17, 15.87], [2.18, 4.63, 15.87], [0.0, 3.08, 15.87], [-6.54, 9.25, 18.05], [0.0, 1.54, 18.05], [-6.54, 6.17, 18.05], [0.0, 0.0, 20.23], [2.18, 4.63, 20.23], [-0.0, 3.08, 20.23], [-6.54, 9.25, 22.41], [0.0, 1.54, 22.41], [-6.54, 6.17, 22.41], [4.34, 6.17, 24.62], [2.18, 4.64, 24.61], [0.01, 3.08, 24.57], [2.14, 3.12, 26.75], [0.03, 1.54, 26.78], [-6.57, 6.17, 26.78], [-4.18, 12.18, 29.39], [2.01, 4.83, 29.18], [0.03, 3.08, 28.96], [-0.0, 6.14, 7.31], [-2.18, 4.61, 7.37], [-0.0, 9.21, 6.93], [-2.18, 3.11, 9.26], [-0.0, 7.67, 9.31], [-2.18, 6.2, 9.41], [0.0, 6.15, 11.54], [-2.18, 4.62, 11.54], [-0.0, 9.24, 11.49], [-2.18, 3.08, 13.69], [0.0, 7.71, 13.69], [2.18, 6.17, 13.69], [-4.36, 6.17, 15.87], [-2.18, 4.63, 15.87], [0.0, 9.25, 15.87], [-2.18, 3.08, 18.05], [-0.0, 7.71, 18.05], [2.18, 6.17, 18.05], [0.0, 6.17, 20.23], [-2.18, 4.63, 20.23], [0.0, 9.25, 20.23], [-2.18, 3.08, 22.41], [-0.0, 7.71, 22.41], [2.18, 6.17, 22.41], [0.06, 6.17, 24.58], [-2.17, 4.6, 24.52], [-4.36, 3.09, 24.57], [-2.16, 3.09, 26.73], [-0.01, 7.72, 26.73], [2.19, 6.19, 26.9], [-0.26, 6.35, 29.07], [-2.15, 4.65, 28.71], [-4.31, 3.12, 28.94], [-5.16, 11.19, 49.02], [-0.14, 7.64, 49.02], [1.09, 5.47, 49.07], [-2.33, 7.15, 49.04], [-4.9, 8.96, 49.05], [-1.14, 4.65, 47.42], [1.07, 3.09, 47.41], [-3.45, 8.28, 47.21], [0.79, 5.04, 47.2], [2.72, 5.37, 46.89], [0.46, 6.97, 46.89], [-2.05, 5.22, 45.17], [-6.8, 8.59, 45.16], [0.55, 4.71, 45.17], [-4.56, 9.1, 45.19], [-2.31, 7.51, 45.19], [2.73, 5.43, 43.46], [0.56, 7.02, 43.45], [-3.54, 8.15, 43.21], [0.82, 5.07, 43.21], [-1.1, 4.71, 42.97], [1.07, 3.13, 42.98], [-5.03, 11.11, 41.23], [-0.27, 7.74, 41.23], [1.07, 5.42, 41.23], [-2.52, 7.22, 41.23], [-4.77, 8.81, 41.23], [-1.1, 4.71, 39.5], [1.07, 3.13, 39.49], [-3.54, 8.16, 39.26], [0.82, 5.07, 39.25], [2.73, 5.44, 39.01], [0.56, 7.02, 39.02], [-2.06, 5.2, 37.27], [-6.82, 8.57, 37.28], [0.56, 4.73, 37.28], [-4.56, 9.09, 37.28], [-2.31, 7.49, 37.28], [2.78, 5.4, 35.51], [0.6, 7.0, 35.63], [-3.58, 8.15, 35.33], [0.85, 5.05, 35.31], [-1.07, 4.79, 34.97], [1.08, 3.12, 35.05], [-5.01, 11.1, 33.23], [-0.32, 7.59, 33.51], [1.21, 5.57, 33.35], [-2.5, 7.04, 33.41], [-4.52, 8.8, 33.26], [-0.89, 4.16, 31.97], [2.01, 3.46, 32.05], [-3.13, 8.08, 31.45], [0.79, 4.79, 31.5], [2.88, 5.74, 30.7], [0.32, 6.72, 31.16], [-2.98, 5.03, 49.02], [-6.68, 7.64, 49.02], [-5.45, 5.47, 49.07], [-0.15, 0.98, 49.04], [-2.72, 2.8, 49.05], [-3.32, 10.82, 47.42], [-1.11, 9.26, 47.41], [-1.27, 2.11, 47.21], [-5.75, 5.04, 47.2], [-3.82, 5.37, 46.89], [-6.08, 6.97, 46.89], [-4.23, 11.39, 45.17], [-0.26, 8.59, 45.16], [-5.99, 4.71, 45.17], [-2.37, 2.93, 45.19], [-0.13, 1.34, 45.19], [-3.81, 5.43, 43.46], [-5.98, 7.02, 43.45], [-1.36, 1.99, 43.21], [-5.72, 5.07, 43.21], [-3.28, 10.88, 42.97], [-1.11, 9.29, 42.98], [-2.84, 4.94, 41.23], [-6.81, 7.74, 41.23], [-5.47, 5.42, 41.23], [-0.34, 1.05, 41.23], [-2.59, 2.65, 41.23], [-3.28, 10.88, 39.5], [-1.11, 9.3, 39.49], [-1.36, 1.99, 39.26], [-5.72, 5.07, 39.25], [-3.81, 5.44, 39.01], [-5.98, 7.02, 39.02], [-4.24, 11.37, 37.27], [-0.27, 8.57, 37.28], [-5.98, 4.73, 37.28], [-2.38, 2.92, 37.28], [-0.13, 1.32, 37.28], [-3.82, 5.37, 35.53], [-6.0, 7.04, 35.55], [-1.35, 1.95, 35.31], [-5.77, 5.07, 35.26], [-3.32, 10.87, 35.04], [-1.14, 9.28, 35.07], [-3.0, 4.86, 33.35], [-6.79, 7.73, 33.31], [-5.53, 5.53, 33.37], [-0.44, 1.15, 33.27], [-2.75, 2.61, 33.44], [-7.61, 5.94, 31.5], [-1.31, 9.45, 32.01], [-1.81, 1.91, 31.45], [-5.99, 4.98, 31.2], [-2.26, 6.37, 29.81], [-4.59, 6.24, 31.01]], "relaxed_positions_A": [[-4.36, 6.14, 7.31], [-2.18, 10.78, 7.37], [-4.36, 9.21, 6.93], [-2.18, 9.27, 9.26], [-4.36, 7.67, 9.31], [-6.54, 6.2, 9.41], [-4.36, 6.15, 11.54], [-2.18, 10.79, 11.54], [-4.36, 9.24, 11.49], [-2.18, 9.25, 13.69], [-4.36, 7.71, 13.69], [-2.18, 6.17, 13.69], [-4.36, 12.33, 15.87], [-6.54, 4.63, 15.87], [-4.36, 9.25, 15.87], [-2.18, 9.25, 18.05], [-4.36, 7.71, 18.05], [-2.18, 6.17, 18.05], [-4.36, 6.17, 20.23], [-2.18, 10.79, 20.23], [-4.36, 9.25, 20.23], [-2.18, 9.25, 22.41], [-4.36, 7.71, 22.41], [-2.18, 6.17, 22.41], [-4.4, 6.16, 24.57], [-2.18, 10.79, 24.59], [-4.36, 9.26, 24.57], [-2.17, 9.21, 26.74], [-4.37, 7.69, 26.71], [-2.17, 6.16, 26.62], [-4.24, 6.13, 28.9], [-2.17, 10.75, 29.0], [-4.49, 9.25, 28.83], [-4.36, 12.3, 7.31], [2.18, 4.61, 7.37], [-0.0, 3.04, 6.93], [2.18, 3.11, 9.26], [-0.0, 1.5, 9.31], [2.18, 6.2, 9.41], [-4.36, 12.32, 11.54], [2.18, 4.62, 11.54], [-0.0, 3.07, 11.49], [-6.54, 9.25, 13.69], [0.0, 1.54, 13.69], [-6.54, 6.17, 13.69], [0.0, 6.17, 15.87], [2.18, 4.63, 15.87], [0.0, 3.08, 15.87], [-6.54, 9.25, 18.05], [0.0, 1.54, 18.05], [-6.54, 6.17, 18.05], [0.0, 0.0, 20.23], [2.18, 4.63, 20.23], [0.0, 3.08, 20.23], [-6.54, 9.25, 22.41], [0.0, 1.54, 22.41], [-6.54, 6.17, 22.41], [4.35, 6.17, 24.63], [2.17, 4.63, 24.62], [-0.0, 3.08, 24.56], [2.13, 3.09, 26.72], [0.03, 1.54, 26.76], [-6.58, 6.15, 26.83], [-4.14, 12.17, 29.49], [2.04, 4.79, 29.24], [0.05, 3.07, 28.95], [-0.0, 6.14, 7.31], [-2.18, 4.61, 7.37], [-0.0, 9.21, 6.93], [-2.18, 3.11, 9.26], [-0.0, 7.67, 9.31], [-2.18, 6.2, 9.41], [0.0, 6.15, 11.54], [-2.18, 4.62, 11.54], [-0.0, 9.24, 11.49], [-2.18, 3.08, 13.69], [0.0, 7.71, 13.69], [2.18, 6.17, 13.69], [-4.36, 6.17, 15.87], [-2.18, 4.63, 15.87], [0.0, 9.25, 15.87], [-2.18, 3.08, 18.05], [0.0, 7.71, 18.05], [2.18, 6.17, 18.05], [0.0, 6.17, 20.23], [-2.18, 4.63, 20.23], [0.0, 9.25, 20.23], [-2.18, 3.08, 22.41], [0.0, 7.71, 22.41], [2.18, 6.17, 22.41], [0.05, 6.17, 24.59], [-2.17, 4.61, 24.54], [-4.36, 3.08, 24.58], [-2.15, 3.05, 26.73], [-0.01, 7.69, 26.76], [2.21, 6.17, 26.93], [-0.24, 6.34, 29.08], [-2.16, 4.62, 28.77], [-4.3, 3.13, 28.93], [-5.16, 11.22, 49.07], [-0.14, 7.67, 49.07], [1.09, 5.5, 49.11], [-2.33, 7.18, 49.09], [-4.9, 8.99, 49.1], [-1.14, 4.67, 47.46], [1.07, 3.11, 47.46], [-3.46, 8.3, 47.26], [0.79, 5.07, 47.25], [2.72, 5.4, 46.94], [0.46, 6.99, 46.94], [-2.05, 5.25, 45.21], [-6.81, 8.62, 45.21], [0.55, 4.73, 45.22], [-4.56, 9.12, 45.24], [-2.32, 7.54, 45.24], [2.73, 5.46, 43.51], [0.56, 7.04, 43.5], [-3.54, 8.18, 43.26], [0.82, 5.1, 43.26], [-1.1, 4.74, 43.02], [1.07, 3.15, 43.03], [-5.03, 11.13, 41.28], [-0.27, 7.77, 41.28], [1.06, 5.45, 41.28], [-2.52, 7.24, 41.28], [-4.77, 8.84, 41.28], [-1.1, 4.74, 39.55], [1.07, 3.16, 39.54], [-3.54, 8.18, 39.3], [0.82, 5.1, 39.3], [2.73, 5.46, 39.06], [0.56, 7.05, 39.07], [-2.06, 5.23, 37.32], [-6.82, 8.6, 37.32], [0.56, 4.75, 37.32], [-4.57, 9.12, 37.33], [-2.31, 7.52, 37.33], [2.78, 5.44, 35.53], [0.63, 7.04, 35.67], [-3.55, 8.21, 35.34], [0.85, 5.08, 35.35], [-1.06, 4.88, 35.01], [1.09, 3.16, 35.1], [-5.03, 11.11, 33.25], [-0.31, 7.62, 33.56], [1.2, 5.62, 33.39], [-2.5, 7.08, 33.42], [-4.53, 8.82, 33.26], [-0.96, 4.24, 31.93], [1.93, 3.49, 32.11], [-3.06, 8.1, 31.42], [0.76, 4.84, 31.53], [2.88, 5.72, 30.77], [0.35, 6.78, 31.18], [-2.98, 5.05, 49.07], [-6.68, 7.67, 49.07], [-5.45, 5.5, 49.11], [-0.15, 1.01, 49.09], [-2.72, 2.82, 49.1], [-3.32, 10.84, 47.46], [-1.11, 9.28, 47.46], [-1.28, 2.13, 47.26], [-5.75, 5.07, 47.25], [-3.82, 5.4, 46.94], [-6.09, 6.99, 46.94], [-4.23, 11.42, 45.21], [-0.26, 8.62, 45.21], [-5.99, 4.73, 45.22], [-2.38, 2.96, 45.24], [-0.14, 1.37, 45.24], [-3.81, 5.46, 43.51], [-5.98, 7.04, 43.5], [-1.36, 2.01, 43.26], [-5.73, 5.1, 43.26], [-3.28, 10.91, 43.02], [-1.11, 9.32, 43.03], [-2.85, 4.97, 41.28], [-6.81, 7.77, 41.28], [-5.48, 5.45, 41.28], [-0.34, 1.08, 41.28], [-2.59, 2.67, 41.28], [-3.28, 10.91, 39.55], [-1.11, 9.32, 39.54], [-1.36, 2.01, 39.3], [-5.73, 5.1, 39.3], [-3.81, 5.46, 39.06], [-5.99, 7.05, 39.07], [-4.24, 11.4, 37.32], [-0.28, 8.6, 37.32], [-5.98, 4.75, 37.32], [-2.39, 2.95, 37.33], [-0.13, 1.35, 37.33], [-3.82, 5.33, 35.57], [-6.01, 7.05, 35.61], [-1.37, 1.96, 35.36], [-5.77, 5.1, 35.31], [-3.32, 10.88, 35.08], [-1.17, 9.29, 35.13], [-3.02, 4.91, 33.35], [-6.78, 7.75, 33.36], [-5.51, 5.57, 33.44], [-0.43, 1.18, 33.32], [-2.74, 2.65, 33.47], [-7.58, 6.0, 31.58], [-1.25, 9.49, 32.05], [-1.78, 1.89, 31.52], [-5.98, 5.02, 31.27], [-2.22, 6.4, 29.78], [-4.49, 6.17, 31.08]], "largest_force_eV_per_A": 0.054}, "notes_on_the_results": {"warnings": ["Alone, the slab of ZrCoBi has states deep in its gap, as a face that isn't fully reconstructed does. Its bare levels, the dipole and the work may therefore be far from a real surface's, and so may the line-up where the crystals hardly bond.", "The joined cell has next to no gap in r²SCAN, so the offsets depend on how the states there are filled.", "The joined cell has rearranged, moving an atom of O in La₃TaO₇ by 2.3 Å, and another search could end elsewhere.", "The crystals have begun to react or mix, and the values include that. These atoms have lost at least half of their shortest bonds to their own crystal, and are bonded to the other: 1 O of La₃TaO₇ (from Ta to Co).", "Alone, the slab of La₃TaO₇ has rearranged, moving an atom of O by 1.9 Å, much as in the joined cell. Its bare levels are that slab's, and the work is measured against it."]}, "run_times": ["structure search with the learned potential PET-MAD and D3 (209 atoms): 607 s on 16 vCPUs (Intel Xeon).", "r²SCAN+rVV10 potentials and edges of a bulk crystal in our DFT code, 2 runs (3 to 22 atoms): 6 to 7 s each on 16 vCPUs (AMD EPYC).", "HSE06 band edges of a bulk crystal in our DFT code (3 atoms): 12 s on 16 vCPUs (Intel Xeon).", "HSE06 band edges of a bulk crystal in our DFT code (22 atoms): 7 s on 60 vCPUs (AMD EPYC).", "r²SCAN+rVV10 relaxation of a slab in our DFT code, 5 runs (99 to 209 atoms): 99 to 1,278 s each on 16 vCPUs (AMD EPYC, Intel Xeon).", "r²SCAN+rVV10 single point of a slab in our DFT code, 5 runs (99 to 209 atoms): 78 to 668 s each on 16 vCPUs (AMD EPYC, Intel Xeon)."]}